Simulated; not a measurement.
{"material": "Pmmn CuTe(001) on Pca2₁ HfO₂(100)", "family": "metals on semiconductors and insulators", "design": {"substrate": "HfO2 Pca2_1", "film": "CuTe", "fit": 1}, "method": "One abrupt interface between two stoichiometric slabs in vacuum, at 0 K, with the film strained to the substrate. Indices are on the axes of each space group's standard setting. Each crystal was relaxed beforehand in r²SCAN+rVV10 in VASP. The learned potential PET-MAD ranked its faces and endings, and with D3 chose the arrangement, and but for magnetic metals and some other magnets set the film's thinning and inner displacements and each slab's far face, which DFT holds as they are. r²SCAN+rVV10 in our DFT code (PAW, 480 eV, dipole correction) relaxed up to 6 Å on each side of the interface, and the same atoms of each slab alone, for up to three pairs of endings. The values are those of the pair with the highest work of separation less the cost of its two cuts, which is the potential's less what the bare slabs gain in DFT. Band edges are those of the unstrained bulk crystals in HSE06, plus any spin–orbit shift from r²SCAN in VASP, lined up by the atoms' potentials in each slab's middle, and followed to the interface along any field there.", "check_against_measurements": {"summary": "The barriers were compared with published measurements on 249 pairs, whatever face was measured and with a pair's two barriers related by its measured gap, and were 0.45 eV off for electrons and 0.53 for holes (root mean square), with the largest misses on wide gaps. Their differences between two substrates under one metal beat predicting none, though for electrons only narrowly without the gaps of over 5 eV, but those between two metals on one substrate didn't: they were 0.44 eV off against 0.38, though 70% of those measured at 0.2 eV or more had the right sign. The works were compared with those of 62 pairs, mostly from liquid drops on ceramics or glass and then raised by 28% (the median by which the solid metals' calculated surface energies exceed their liquids' measured surface tensions), and were 0.76 J/m² too high on average, most of all on nitrides, SiC and diamond, and their differences were worse than predicting none (1.04 against 0.54 J/m²). The dipole is unchecked. Where two metals' barriers were calculated to differ by 0.65 eV or more, the measured difference was typically a third of that, so a ranking of metals is the calculation's, and may not hold in real contacts. The 25 electron barriers that were calculated at 0.6 eV or less, with 1.5 eV or more for holes, were 0.5 eV too low on average. About a fifth of the library was added after this comparison: most of its magnets, ordered alloys and semimetals, every crystal of over 24 atoms, and those with Pr, Nd or a noble gas. Eleven electron barriers with those metals, seven of them Cr's, were then 0.77 eV off, or 0.43 without Cr on BN, which was 2.2 eV too low. Three more were stopped unfinished.", "properties": {"electron barrier": {"bar": "missed, with an error in a change of substrate of 0.63 eV, against a bar of 0.40 and 1.31 for predicting no change", "least_change_taken_as_resolved": "0.65 eV"}, "hole barrier": {"bar": "missed, with an error in a change of substrate of 0.80 eV, against a bar of 0.40 and 1.71 for predicting no change", "least_change_taken_as_resolved": "0.8 eV"}}, "failed": {"a barrier's change between two metals on one substrate": "an error of 0.44 eV, against a bar of 0.40 and 0.38 for predicting no change", "work of separation": "an error in a change of 1.04 J/m², against a bar of 0.45 and 0.54 for predicting no change"}}, "warnings": ["Nothing tests how far the two crystals would react in time, or whether this interface could be grown. Other faces, endings or oxygen contents can give very different values."], "caution": "Some of these results are doubtful; see the notes after them.", "substrate": {"formula": "HfO2", "space_group": "Pca2_1", "lattice_lengths_A": [5.223, 5.015, 5.037], "face": "(100)", "cells_in_the_ending": 1, "outer_planes_before_relaxing": "O, O at 0.5 Å, Hf at 1.1 Å, Hf at 1.4 Å (the cut goes through a plane of O₂, and leaves it partly filled, with O)", "on_the_relaxed_bare_face": "each element's outermost atom lies at a depth of 0.0 Å for O and 0.9 Å for Hf", "hse06_gap_eV": 6.04, "r2scan_rvv10_gap_without_spin_orbit_coupling_eV": 4.95, "spin_orbit_coupling_included": true, "bare_ionisation_energy_eV": 8.79, "bare_electron_affinity_eV": 2.75}, "film": {"formula": "CuTe", "space_group": "Pmmn", "lattice_lengths_A": [3.195, 3.984, 7.101], "face": "(001)", "cells_in_the_ending": 1, "outer_planes_before_relaxing": "Te, Cu at 1.7 Å, Cu at 2.2 Å", "on_the_relaxed_bare_face": "each element's outermost atom lies at a depth of 0.0 Å for Te and 1.6 Å for Cu", "note": "The lattice lengths are the unstrained crystal's, and the bare levels the strained film's.", "bare_work_function_eV": 4.55}, "fit": "8 cells of CuTe(001) on 4 of HfO₂(100), with [110] along [001], in 101.0 Å² and 232 atoms; the film is strained by +1.6% and −2.3% in the plane and +0.3% along its normal", "values": {"electron_barrier_eV": 2.1, "hole_barrier_eV": 3.94, "work_of_separation_J_per_m2": 0.3, "shortest_distance_across_A": 3.18, "interface_dipole_eV": -0.3}, "standard_errors": {}, "definitions": {"electron_barrier_eV": "The substrate's conduction edge less the Fermi level.", "hole_barrier_eV": "The Fermi level less the substrate's valence edge.", "work_of_separation_J_per_m2": "The energy to part the interface into two relaxed slabs, with the film still strained.", "shortest_distance_across_A": "The shortest distance between an atom of the substrate and one of the film.", "interface_dipole_eV": "How far joining raises the film's levels against the substrate's, from where a common vacuum level puts them."}, "search": ["the learned potential PET-MAD, with D3's dispersion, relaxed 32 placings, and has a work of separation of 0.32 J/m² for this one", "HfO₂ ends, before relaxing and in one cell of its face, in O, O at 0.5 Å, Hf at 1.1 Å, Hf at 1.4 Å (the cut goes through a plane of O₂, and leaves it partly filled, with O)", "CuTe ends, before relaxing and in one cell of its face, in Te, Cu at 1.7 Å, Cu at 2.2 Å"], "other_endings": [], "bonding": "shortest distance across 3.18 Å (Te–O, the film's atom first); contacts within 1.17 times their covalent radii and 0.7 Å of both atoms' shortest: none", "structure": {"cell_A": [[0.0, 5.037, 0.0], [-20.059, 0.0, 0.0], [0.0, 0.0, 44.8]], "symbols": "O O Hf Hf O O O O Hf Hf O O O O Hf Hf O O O O Hf Hf O O O O Hf Hf O O O O Hf Hf O O O O Hf Hf O O O O Hf Hf O O O O Hf Hf O O O O Hf Hf O O O O Hf Hf O O O O Hf Hf O O O O Hf Hf O O O O Hf Hf O O O O Hf Hf O O O O Hf Hf O O O O Hf Hf O O O O Hf Hf O O O O Hf Hf O O O O Hf Hf O O O O Hf Hf O O O O Hf Hf O O O O Hf Hf O O O O Hf Hf O O O O Hf Hf O O O O Hf Hf O O O O Hf Hf O O O O Hf Hf O O Te Cu Cu Te Te Cu Cu Te Te Cu Cu Te Te Cu Cu Te Te Cu Cu Te Te Cu Cu Te Te Cu Cu Te Te Cu Cu Te Te Cu Cu Te Te Cu Cu Te Te Cu Cu Te Te Cu Cu Te Te Cu Cu Te Te Cu Cu Te Te Cu Cu Te Te Cu Cu Te", "substrate_atoms": 168, "positions_from_the_learned_potential_A": [[-10.01, 3.82, 6.67], [-12.58, 1.13, 6.86], [-13.84, 2.53, 7.61], [-11.25, 4.99, 7.79], [-12.32, 3.43, 8.47], [-14.96, 1.29, 8.72], [-14.93, 3.79, 9.26], [-12.31, 0.84, 9.6], [-11.23, 2.52, 10.2], [-13.87, 5.01, 10.52], [-12.86, 3.27, 11.09], [-10.21, 1.26, 11.51], [-10.22, 3.77, 11.82], [-12.9, 0.69, 12.31], [-13.88, 2.52, 12.83], [-11.19, 0.0, 13.17], [-12.18, 3.21, 13.69], [-14.84, 1.26, 14.22], [-14.84, 3.78, 14.38], [-12.18, 0.69, 14.92], [-11.19, 2.52, 15.44], [-13.88, 0.0, 15.78], [-12.9, 3.21, 16.3], [-10.23, 1.26, 16.83], [-10.23, 3.78, 16.99], [-12.9, 0.69, 17.53], [-13.88, 2.52, 18.05], [-11.19, 0.0, 18.39], [-12.18, 3.21, 18.91], [-14.85, 1.25, 19.41], [-14.86, 3.78, 19.7], [-12.21, 0.75, 20.12], [-11.22, 2.49, 20.68], [-13.86, 0.01, 21.0], [-12.79, 3.35, 21.6], [-10.13, 1.31, 21.96], [-10.12, 3.84, 22.48], [-12.74, 0.91, 22.73], [-13.8, 2.49, 23.38], [-11.22, 0.05, 23.62], [-12.49, 3.66, 24.33], [-15.01, 1.3, 24.53], [-5.0, 3.82, 6.67], [-7.57, 1.13, 6.86], [-8.83, 2.53, 7.61], [-6.24, 4.99, 7.79], [-7.31, 3.43, 8.47], [-9.95, 1.29, 8.72], [-9.92, 3.79, 9.26], [-7.29, 0.84, 9.6], [-6.21, 2.52, 10.2], [-8.85, 5.01, 10.52], [-7.85, 3.27, 11.09], [-5.2, 1.26, 11.51], [-5.21, 3.77, 11.82], [-7.88, 0.69, 12.31], [-8.86, 2.52, 12.83], [-6.18, 0.0, 13.17], [-7.16, 3.21, 13.69], [-9.83, 1.26, 14.22], [-9.83, 3.78, 14.38], [-7.16, 0.69, 14.92], [-6.18, 2.52, 15.44], [-8.86, 0.0, 15.78], [-7.88, 3.21, 16.3], [-5.22, 1.26, 16.83], [-5.22, 3.78, 16.99], [-7.88, 0.69, 17.53], [-8.86, 2.52, 18.05], [-6.18, 0.0, 18.39], [-7.16, 3.21, 18.91], [-9.84, 1.26, 19.41], [-9.85, 3.78, 19.71], [-7.19, 0.75, 20.13], [-6.21, 2.49, 20.69], [-8.85, 0.02, 21.01], [-7.76, 3.38, 21.62], [-5.11, 1.32, 21.98], [-5.1, 3.85, 22.53], [-7.72, 0.94, 22.74], [-8.8, 2.51, 23.39], [-6.22, 0.06, 23.64], [-7.52, 3.7, 24.36], [-10.05, 1.38, 24.53], [-20.04, 3.82, 6.67], [-2.55, 1.13, 6.86], [-3.81, 2.53, 7.61], [-1.22, 4.99, 7.79], [-2.29, 3.43, 8.47], [-4.93, 1.29, 8.72], [-4.91, 3.79, 9.26], [-2.28, 0.84, 9.6], [-1.2, 2.52, 10.2], [-3.84, 5.01, 10.52], [-2.84, 3.27, 11.09], [-0.18, 1.26, 11.51], [-0.19, 3.77, 11.82], [-2.87, 0.69, 12.31], [-3.85, 2.52, 12.83], [-1.17, 0.0, 13.17], [-2.15, 3.21, 13.69], [-4.81, 1.26, 14.22], [-4.81, 3.78, 14.38], [-2.15, 0.69, 14.92], [-1.17, 2.52, 15.44], [-3.85, 0.0, 15.78], [-2.87, 3.21, 16.3], [-0.2, 1.26, 16.83], [-0.2, 3.78, 16.99], [-2.87, 0.69, 17.53], [-3.85, 2.52, 18.05], [-1.17, 0.0, 18.39], [-2.15, 3.21, 18.91], [-4.83, 1.26, 19.41], [-4.83, 3.78, 19.72], [-2.18, 0.75, 20.14], [-1.19, 2.49, 20.69], [-3.83, 0.02, 21.03], [-2.74, 3.38, 21.64], [-0.1, 1.3, 21.97], [-0.08, 3.83, 22.52], [-2.72, 0.93, 22.77], [-3.79, 2.51, 23.43], [-1.2, 0.04, 23.63], [-2.46, 3.67, 24.39], [-5.06, 1.38, 24.57], [-15.03, 3.82, 6.67], [-17.6, 1.13, 6.86], [-18.86, 2.53, 7.61], [-16.27, 4.99, 7.79], [-17.34, 3.43, 8.47], [-19.98, 1.29, 8.72], [-19.95, 3.79, 9.26], [-17.32, 0.84, 9.6], [-16.24, 2.52, 10.2], [-18.88, 5.01, 10.52], [-17.88, 3.27, 11.09], [-15.23, 1.26, 11.51], [-15.24, 3.77, 11.82], [-17.91, 0.69, 12.31], [-18.89, 2.52, 12.83], [-16.21, 0.0, 13.17], [-17.19, 3.21, 13.69], [-19.86, 1.26, 14.22], [-19.86, 3.78, 14.38], [-17.19, 0.69, 14.92], [-16.21, 2.52, 15.44], [-18.89, 0.0, 15.78], [-17.91, 3.21, 16.3], [-15.25, 1.26, 16.83], [-15.25, 3.78, 16.99], [-17.91, 0.69, 17.53], [-18.89, 2.52, 18.05], [-16.21, 0.0, 18.39], [-17.19, 3.21, 18.91], [-19.87, 1.26, 19.41], [-19.88, 3.78, 19.72], [-17.23, 0.75, 20.13], [-16.23, 2.49, 20.68], [-18.87, 0.01, 21.02], [-17.8, 3.35, 21.62], [-15.15, 1.29, 21.96], [-15.13, 3.81, 22.48], [-17.76, 0.91, 22.76], [-18.82, 2.48, 23.41], [-16.23, 0.03, 23.61], [-17.47, 3.63, 24.36], [-20.05, 1.31, 24.56], [-13.55, 0.64, 38.13], [-14.8, 2.22, 36.49], [-14.81, 4.74, 35.91], [-16.06, 1.28, 34.28], [-13.51, 0.62, 31.19], [-14.8, 2.22, 29.6], [-14.82, 4.74, 29.02], [-16.14, 1.28, 27.42], [-11.04, 2.53, 38.13], [-12.29, 4.1, 36.49], [-12.3, 1.59, 35.91], [-13.55, 3.16, 34.28], [-11.01, 2.5, 31.12], [-12.29, 4.08, 29.51], [-12.31, 1.57, 28.95], [-13.63, 3.14, 27.36], [-6.03, 1.27, 38.13], [-7.28, 2.84, 36.49], [-7.28, 0.33, 35.91], [-8.54, 1.91, 34.28], [-6.03, 1.27, 31.15], [-7.28, 2.8, 29.47], [-7.24, 0.28, 28.9], [-8.46, 1.88, 27.27], [-8.54, 4.42, 38.13], [-9.79, 0.96, 36.49], [-9.79, 3.48, 35.91], [-11.04, 0.02, 34.28], [-8.51, 4.4, 31.11], [-9.75, 0.94, 29.45], [-9.77, 3.45, 28.9], [-11.07, 5.01, 27.31], [-3.52, 3.16, 38.13], [-4.77, 4.73, 36.49], [-4.78, 2.22, 35.91], [-6.03, 3.79, 34.28], [-3.55, 3.17, 31.22], [-4.76, 4.72, 29.53], [-4.73, 2.2, 28.96], [-5.94, 3.76, 27.28], [-18.56, 1.9, 38.13], [-19.82, 3.47, 36.49], [-19.82, 0.96, 35.91], [-1.01, 2.54, 34.28], [-18.57, 1.91, 31.29], [-19.82, 3.49, 29.66], [-19.82, 0.98, 29.08], [-0.99, 2.55, 27.43], [-1.01, 0.01, 38.13], [-2.27, 1.59, 36.49], [-2.27, 4.11, 35.91], [-3.52, 0.65, 34.28], [-1.03, 0.03, 31.29], [-2.26, 1.59, 29.62], [-2.24, 4.11, 29.06], [-3.43, 0.62, 27.37], [-16.06, 3.79, 38.13], [-17.31, 0.33, 36.49], [-17.31, 2.85, 35.91], [-18.57, 4.42, 34.28], [-16.05, 3.79, 31.25], [-17.31, 0.35, 29.64], [-17.33, 2.88, 29.07], [-18.62, 4.43, 27.43]], "relaxed_positions_A": [[-10.01, 3.82, 6.67], [-12.58, 1.13, 6.86], [-13.84, 2.53, 7.61], [-11.25, 4.99, 7.79], [-12.32, 3.43, 8.47], [-14.96, 1.29, 8.72], [-14.93, 3.79, 9.26], [-12.31, 0.84, 9.6], [-11.23, 2.52, 10.2], [-13.87, 5.01, 10.52], [-12.86, 3.27, 11.09], [-10.21, 1.26, 11.51], [-10.22, 3.77, 11.82], [-12.9, 0.69, 12.31], [-13.88, 2.52, 12.83], [-11.19, 0.0, 13.17], [-12.18, 3.21, 13.69], [-14.84, 1.26, 14.22], [-14.84, 3.78, 14.38], [-12.18, 0.69, 14.92], [-11.19, 2.52, 15.44], [-13.88, 0.0, 15.78], [-12.9, 3.21, 16.3], [-10.23, 1.26, 16.83], [-10.23, 3.78, 16.99], [-12.9, 0.69, 17.53], [-13.88, 2.52, 18.05], [-11.19, 0.0, 18.39], [-12.18, 3.21, 18.91], [-14.84, 1.25, 19.4], [-14.86, 3.78, 19.69], [-12.19, 0.74, 20.12], [-11.21, 2.5, 20.69], [-13.84, -0.01, 21.0], [-12.82, 3.31, 21.57], [-10.14, 1.29, 21.94], [-10.14, 3.83, 22.46], [-12.74, 0.89, 22.72], [-13.82, 2.46, 23.38], [-11.23, 0.04, 23.63], [-12.49, 3.62, 24.29], [-15.01, 1.26, 24.51], [-5.0, 3.82, 6.67], [-7.57, 1.13, 6.86], [-8.83, 2.53, 7.61], [-6.24, 4.99, 7.79], [-7.31, 3.43, 8.47], [-9.95, 1.29, 8.72], [-9.92, 3.79, 9.26], [-7.29, 0.84, 9.6], [-6.21, 2.52, 10.2], [-8.85, 5.01, 10.52], [-7.85, 3.27, 11.09], [-5.2, 1.26, 11.51], [-5.21, 3.77, 11.82], [-7.88, 0.69, 12.31], [-8.86, 2.52, 12.83], [-6.18, 0.0, 13.17], [-7.16, 3.21, 13.69], [-9.83, 1.26, 14.22], [-9.83, 3.78, 14.38], [-7.16, 0.69, 14.92], [-6.18, 2.52, 15.44], [-8.86, 0.0, 15.78], [-7.88, 3.21, 16.3], [-5.22, 1.26, 16.83], [-5.22, 3.78, 16.99], [-7.88, 0.69, 17.53], [-8.86, 2.52, 18.05], [-6.18, 0.0, 18.39], [-7.16, 3.21, 18.91], [-9.83, 1.25, 19.39], [-9.84, 3.78, 19.69], [-7.18, 0.75, 20.12], [-6.2, 2.5, 20.69], [-8.84, 0.02, 21.01], [-7.78, 3.36, 21.58], [-5.12, 1.29, 21.96], [-5.11, 3.83, 22.51], [-7.73, 0.94, 22.72], [-8.82, 2.5, 23.39], [-6.23, 0.05, 23.63], [-7.54, 3.7, 24.32], [-10.07, 1.38, 24.5], [-20.04, 3.82, 6.67], [-2.55, 1.13, 6.86], [-3.81, 2.53, 7.61], [-1.22, 4.99, 7.79], [-2.29, 3.43, 8.47], [-4.93, 1.29, 8.72], [-4.91, 3.79, 9.26], [-2.28, 0.84, 9.6], [-1.2, 2.52, 10.2], [-3.84, 5.01, 10.52], [-2.84, 3.27, 11.09], [-0.18, 1.26, 11.51], [-0.19, 3.77, 11.82], [-2.87, 0.69, 12.31], [-3.85, 2.52, 12.83], [-1.17, 0.0, 13.17], [-2.15, 3.21, 13.69], [-4.81, 1.26, 14.22], [-4.81, 3.78, 14.38], [-2.15, 0.69, 14.92], [-1.17, 2.52, 15.44], [-3.85, 0.0, 15.78], [-2.87, 3.21, 16.3], [-0.2, 1.26, 16.83], [-0.2, 3.78, 16.99], [-2.87, 0.69, 17.53], [-3.85, 2.52, 18.05], [-1.17, 0.0, 18.39], [-2.15, 3.21, 18.91], [-4.82, 1.25, 19.4], [-4.83, 3.78, 19.71], [-2.17, 0.74, 20.13], [-1.19, 2.5, 20.7], [-3.82, 0.01, 21.03], [-2.76, 3.35, 21.61], [-0.12, 1.27, 21.96], [-0.09, 3.8, 22.5], [-2.73, 0.92, 22.75], [-3.8, 2.49, 23.42], [-1.2, 0.02, 23.61], [-2.46, 3.64, 24.35], [-5.07, 1.37, 24.54], [-15.03, 3.82, 6.67], [-17.6, 1.13, 6.86], [-18.86, 2.53, 7.61], [-16.27, 4.99, 7.79], [-17.34, 3.43, 8.47], [-19.98, 1.29, 8.72], [-19.95, 3.79, 9.26], [-17.32, 0.84, 9.6], [-16.24, 2.52, 10.2], [-18.88, 5.01, 10.52], [-17.88, 3.27, 11.09], [-15.23, 1.26, 11.51], [-15.24, 3.77, 11.82], [-17.91, 0.69, 12.31], [-18.89, 2.52, 12.83], [-16.21, 0.0, 13.17], [-17.19, 3.21, 13.69], [-19.86, 1.26, 14.22], [-19.86, 3.78, 14.38], [-17.19, 0.69, 14.92], [-16.21, 2.52, 15.44], [-18.89, 0.0, 15.78], [-17.91, 3.21, 16.3], [-15.25, 1.26, 16.83], [-15.25, 3.78, 16.99], [-17.91, 0.69, 17.53], [-18.89, 2.52, 18.05], [-16.21, 0.0, 18.39], [-17.19, 3.21, 18.91], [-19.86, 1.25, 19.4], [-19.88, 3.78, 19.7], [-17.22, 0.74, 20.13], [-16.22, 2.49, 20.69], [-18.86, -0.0, 21.02], [-17.82, 3.32, 21.59], [-15.17, 1.25, 21.94], [-15.15, 3.78, 22.46], [-17.77, 0.89, 22.74], [-18.83, 2.46, 23.41], [-16.23, 0.01, 23.59], [-17.47, 3.59, 24.32], [-20.06, 1.29, 24.54], [-13.55, 0.63, 38.38], [-14.8, 2.21, 36.74], [-14.8, 4.73, 36.17], [-16.06, 1.27, 34.53], [-13.51, 0.63, 31.24], [-14.79, 2.24, 29.67], [-14.84, 4.75, 29.07], [-16.13, 1.32, 27.48], [-11.04, 2.52, 38.38], [-12.29, 4.1, 36.74], [-12.3, 1.59, 36.17], [-13.55, 3.16, 34.53], [-11.02, 2.5, 31.16], [-12.33, 4.06, 29.57], [-12.33, 1.55, 28.98], [-13.65, 3.16, 27.39], [-6.02, 1.26, 38.38], [-7.28, 2.84, 36.74], [-7.28, 0.33, 36.17], [-8.53, 1.9, 34.53], [-6.03, 1.25, 31.2], [-7.28, 2.8, 29.55], [-7.24, 0.29, 28.96], [-8.46, 1.89, 27.32], [-8.53, 4.41, 38.38], [-9.78, 0.95, 36.74], [-9.79, 3.48, 36.17], [-11.04, 0.01, 34.53], [-8.52, 4.41, 31.17], [-9.75, 0.95, 29.51], [-9.77, 3.46, 28.95], [-11.08, 5.01, 27.34], [-3.52, 3.15, 38.38], [-4.77, 4.73, 36.74], [-4.77, 2.22, 36.17], [-6.03, 3.79, 34.53], [-3.55, 3.16, 31.27], [-4.77, 4.71, 29.57], [-4.72, 2.2, 29.01], [-5.96, 3.75, 27.34], [-18.56, 1.89, 38.38], [-19.81, 3.47, 36.74], [-19.82, 0.96, 36.17], [-1.01, 2.53, 34.53], [-18.58, 1.91, 31.34], [-19.83, 3.49, 29.71], [-19.82, 0.97, 29.13], [-0.98, 2.55, 27.46], [-1.01, 0.0, 38.38], [-2.26, 1.58, 36.74], [-2.27, 4.1, 36.17], [-3.52, 0.64, 34.53], [-1.03, 0.04, 31.33], [-2.26, 1.6, 29.66], [-2.24, 4.12, 29.1], [-3.43, 0.63, 27.4], [-16.05, 3.78, 38.38], [-17.31, 0.32, 36.74], [-17.31, 2.85, 36.17], [-18.56, 4.42, 34.53], [-16.04, 3.81, 31.32], [-17.31, 0.36, 29.7], [-17.34, 2.87, 29.14], [-18.61, 4.43, 27.48]], "largest_force_eV_per_A": 0.043}, "notes_on_the_results": {"known_limit": "Against measurements of liquid metals on crystals with a gap, this method's works of separation did worse than predicting no change. They are those of ideal, clean faces, and can be many times the measured ones, above all on diamond, SiC and nitrides. ", "warnings": ["HfO₂'s bare levels, and so the dipole, are those of its partly filled plane, and may be far from a real surface's. So may the line-up, where the crystals hardly bond."]}, "run_times": ["structure search with the learned potential PET-MAD and D3 (232 atoms): 633 s on 16 vCPUs (AMD EPYC).", "r²SCAN+rVV10 potentials and edges of a bulk crystal in our DFT code (12 atoms): 10 s on 16 vCPUs (Intel Xeon).", "HSE06 band edges of a bulk crystal in our DFT code (12 atoms): 11 s on 16 vCPUs (AMD EPYC).", "r²SCAN+rVV10 relaxation of a slab in our DFT code, 3 runs (64 to 232 atoms): 92 to 2,704 s each on 16 vCPUs (AMD EPYC).", "r²SCAN+rVV10 single point of a slab in our DFT code (232 atoms): 522 s on 60 vCPUs (Intel Xeon).", "r²SCAN+rVV10 single point of a slab in our DFT code, 2 runs (64 to 168 atoms): 36 to 335 s each on 16 vCPUs (AMD EPYC, Intel Xeon)."]}